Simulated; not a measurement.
{"property": "how strain changes a point defect's energies", "host": "α-Al2O3", "formula": "Al2O3", "defect": "Cl on a site of O paired with Mg on a site of Al", "symbol": "Cl_O–Mg_Al", "method": "Plane-wave PAW DFT, in a supercell of 190 sites with one k-point away from Γ, Gaussian smearing of 0.01 eV and no symmetry, at 0 K and without vibrations, dispersion or spin–orbit coupling. Each charge starts from its own lowest site, structure and spin, which a search of many sites, rebonded shapes and random moves had found in r²SCAN and HSE06, without strain and with an older build. HSE06 relaxed the atoms to 0.005 eV/Å without strain, and to 0.01 at each strain of the series. DD-r²SCAN and r²SCAN each moved the atoms again, without strain. Each method has its own lattice and elastic constants, and its cutoff's middle is 510 eV in HSE06, 570 eV in DD-r²SCAN and 570 eV in r²SCAN. DD-r²SCAN is a dielectric-dependent global hybrid on r²SCAN, whose 32.2% of exact exchange is the inverse of r²SCAN's optical permittivity. G₀W₀ gives only the slope of the host's gap, on r²SCAN's orbitals and lattice and among 4×4×4 k-points. Each relaxed cell was searched for lower electronic states. A strained one starts from the unstrained structure and magnetic order, so another form may come lower under strain. Dipoles come from the stress less the perfect supercell's, averaged over the defect's own symmetry.", "known_error": "Against measurements, and as a share of their mean size, HSE06 missed the volumes of 12 dopants in Si, Ge, GaAs and diamond by 20% on average, the pressure shifts of 16 levels in Si, Ge, GaAs and InP by 19%, and the traceless dipoles of 6 defects in Si and diamond by 26%, with every clear sign right. Most of those levels' shifts are largely the band's own. No other host was checked, and so no oxide or nitride.", "definitions": "Strain and stress are positive in tension. The conventional cell's a lies along x and its b in the plane of x and y, and tensors are listed as xx, yy, zz, yz, xz and xy. The elastic dipole is minus the formation energy's slope in the strain, with the atoms' chemical potentials fixed. The relaxation volume is that energy's slope in the pressure, where 1 Å³ is 6.24 meV/GPa. It's the crystal's change of volume at a fixed number of sites. An atom's listed neighbours are only its nearest, and may leave out bonds that are over about a tenth longer. Under biaxial strain the crystal is a film on the named plane with a free face, and under uniaxial stress a bar along the named direction with free sides, both by linear elasticity. Slopes are for the printed orientation under each equivalent plane or direction. The series takes at each sign the one that lowers the energy most, as if the defect could turn. The values hold only for the printed form and its copies under the host's symmetry. Any form on an unlike site or along an unlike bond wasn't strained, though it can lie close in energy and have slopes of the other sign.", "notes": ["By the search it can also take the charge +2, at which it wasn't strained."], "host_crystal": {"space_group": "R-3c", "a_b_c_Å": {"HSE06": [4.753, 4.753, 12.98], "DD-r²SCAN": [4.719, 4.719, 12.89], "r²SCAN": [4.759, 4.759, 12.996]}, "volume_per_atom_Å3": {"HSE06": 8.46, "DD-r²SCAN": 8.29, "r²SCAN": 8.5}, "bulk_modulus_GPa": {"HSE06": 258, "DD-r²SCAN": 277, "r²SCAN": 255}, "elastic_constants_in_HSE06_GPa": {"C11": 500, "C12": 166, "C13": 121, "C14": 21, "C24": -21, "C33": 503, "C44": 150, "C56": 21, "C66": 167}, "band_gap_eV": {"HSE06": 8.17, "DD-r²SCAN": 10.51, "r²SCAN": 7.15}, "gap_under_pressure_meV_per_GPa": {"HSE06": 51.3, "DD-r²SCAN": 50.2, "r²SCAN": 49.6, "G₀W₀": 56.8}}, "states": [{"charge": 0, "net_spin_μB": 0, "structure_in_HSE06": {"point_group_within_0.1_Å": "1", "in_words": "One Mg has 3 O at 1.86 to 1.97 Å, 2 O at 2.13 to 2.21 Å and 1 Cl at 2.29 Å, and lies 0.24 Å from a site of Al, which in the perfect crystal has 6 neighbours at a mean 1.91 Å. One Cl has 3 Al at 2.12 to 2.24 Å and 1 Mg at 2.29 Å, and lies 0.15 Å from a site of O, which in the perfect crystal has 4 neighbours at a mean 1.91 Å. The host's other largest moves are Al by 0.35 Å and Al by 0.33 Å.", "nearest_atoms_Å": ["Mg 0.41 0.75 0.77", "Cl -0.41 -0.75 -0.77", "O 1.20 2.29 1.44", "O 1.38 -0.81 1.42", "O -1.42 0.49 1.46", "Al 0.52 -2.36 -1.78", "O -0.32 1.95 -0.83", "Al -2.28 -0.74 0.26", "O 1.90 0.65 -0.86", "Al 0.50 0.75 -2.17"]}, "Bader_charges_and_volumes_in_HSE06": "Mg +1.74 e and 4.3 Å³; Cl -0.92 e and 16.5 Å³; the perfect host's Al +2.59 e and 3.1 Å³; the perfect host's O -1.72 e and 12.0 Å³", "elastic_dipole_eV": {"HSE06": [25.8, 24.5, 23.0, 2.5, -7.1, 0.2], "DD-r²SCAN": [27.2, 25.9, 24.4, 2.7, -7.6, 0.3], "r²SCAN": [25.6, 24.4, 23.0, 2.5, -7.1, 0.2]}, "relaxation_volume_Å3": {"HSE06": 15.2, "DD-r²SCAN": 14.9, "r²SCAN": 15.2}, "slopes_of_the_formation_energy": {"meV_per_%_of_biaxial_strain": {"(0 0 1)": {"HSE06": -392, "DD-r²SCAN": -414, "r²SCAN": -392}}, "meV_per_%_of_strain_under_uniaxial_stress": {"[1 0 0]": {"HSE06": -141, "DD-r²SCAN": -149, "r²SCAN": -142}, "[0 1 0]": {"HSE06": -122, "DD-r²SCAN": -129, "r²SCAN": -123}, "[1 1 0]": {"HSE06": -149, "DD-r²SCAN": -160, "r²SCAN": -151}}}}], "agreement_of_the_methods": "Each of the defect's volumes and slopes has 3 methods. Of the 5 that aren't close to zero, they agree on every sign, and their range is a median 6% of the largest size. With r²SCAN in a supercell of 380 sites with its own shape and k-point, the relaxation volume of the charge 0 is 15.3 Å³ against 15.2, which differs by 0% of the host's volume per atom. Its dipole's components change by up to 0.0 eV and its principal values by 0.0, of at most 31.8.", "series_in_HSE06": {"hydrostatic_pressure": {"volume_change_%": [-1.5, 0.0, 1.5], "pressure_GPa": [3.99, 0.0, -3.74], "band_gap_eV": [8.369, 8.17, 7.973], "charge_0": {"change_in_formation_energy_meV": [369, 0, -363], "mean_distance_from_Mg_to_its_3_nearest_O_Å": [1.917, 1.928, 1.939], "mean_distance_from_Cl_to_its_3_nearest_Al_Å": [2.153, 2.165, 2.177]}}, "biaxial_strain_on_(0 0 1)": {"strain_%": [-2.0, -1.0, 0.0, 1.0, 2.0], "stress_GPa": [-13.01, -6.29, 0.0, 5.88, 11.37], "volume_change_per_unit_strain": 1.52, "band_gap_eV": [8.594, 8.408, 8.17, 7.843, 7.519], "charge_0": {"change_in_formation_energy_meV": [789, 393, 0, -390, -778], "mean_distance_from_Mg_to_its_3_nearest_O_Å": [1.9, 1.913, 1.928, 1.944, 1.959], "mean_distance_from_Cl_to_its_3_nearest_Al_Å": [2.139, 2.152, 2.165, 2.179, 2.193]}}, "uniaxial_stress_along_[1 0 0]_unless_another_is_named": {"strain_%": [-1.0, 0.0, 1.0], "stress_GPa": [-4.3, 0.0, 4.23], "volume_change_per_unit_strain": 0.53, "band_gap_eV": [8.242, 8.17, 8.053], "charge_0": {"direction": ["[0 1 0]", null, "[1 1 0]"], "change_in_formation_energy_meV": [121, 0, -149], "mean_distance_from_Mg_to_its_3_nearest_O_Å": [1.922, 1.928, 1.934], "mean_distance_from_Cl_to_its_3_nearest_Al_Å": [2.163, 2.165, 2.17]}}}, "run_times": ["HSE06 relaxation and search for lower states of the perfect supercell, in the DFT code (190 atoms): 35 s on one H200.", "HSE06 relaxation and search for lower states, in the DFT code (190 atoms): 26 s on one H100.", "HSE06 relaxations and searches for lower states under strain of the perfect supercell, in the DFT code (190 atoms): 43 s on one H100.", "HSE06 relaxations and searches for lower states under strain of the perfect supercell, in the DFT code, 3 runs (190 atoms): 38 to 74 s each on one H200.", "HSE06 relaxations and searches for lower states under strain, in the DFT code (190 atoms): 169 s on one H100.", "DD-r²SCAN relaxation and search for lower states of the perfect supercell, in the DFT code (190 atoms): 36 s on one H200.", "DD-r²SCAN relaxation and search for lower states, in the DFT code (190 atoms): 36 s on one H100.", "r²SCAN relaxation and search for lower states of the perfect supercell, in the DFT code (190 atoms): 118 s on 8 vCPUs (AMD EPYC).", "r²SCAN relaxation and search for lower states, in the DFT code (190 atoms): 131 s on 8 vCPUs (AMD EPYC 9755).", "r²SCAN relaxation and search for lower states of the perfect supercell, in the DFT code (380 atoms): 206 s on 16 vCPUs (AMD EPYC).", "r²SCAN relaxation and search for lower states, in the DFT code (380 atoms): 430 s on 16 vCPUs (AMD EPYC 9755)."]}